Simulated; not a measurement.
{"reaction": "RhCl(CO)2 + GeH4 → RhH(GeH3)Cl(CO)2", "what": "Oxidative addition in the gas: the metal inserts into the Ge–H bond of GeH4.", "about": "One reaction of two uncharged molecules in the gas. The first is a precursor for atomic layer or chemical vapour deposition, a fragment of one or the product of its earlier exchanges, and the other a co-reactant, etchant, by-product or radical that it may meet. Such reactions run where doses overlap, and are only analogues of those on a surface. The reaction was listed by rule, so the same pair may react faster in another way, and its molecules may never have been made. Each is taken as a monomer, though some, such as BH3 and many of Al's, dimerise. Formulas show which atoms are joined, and no multiple bonds.", "method": {"program": "PySCF 2.15.1, in Gaussian basis sets with density fitting. Elements beyond Kr have scalar-relativistic core potentials, and lighter ones no relativity.", "search": "The learned potential OrbMol-v2 searched each molecule's shapes, conformers and spins. It sought the path from random guesses with the bonds half made, and by drawing the free molecules together, and followed each saddle down on both sides. Isomers of one complex are taken to interconvert freely.", "structures": "The lowest few forms of each molecule and the lowest path's saddles were relaxed in ωB97X-D3(BJ), in def2-TZVP with def2-SVP on C and H. So were that path's intermediates, and the reactants' complex and the deepest one where the potential binds them by over 34 kJ/mol, in one whole spin. That functional also gave the harmonic vibrations (by finite differences), the dipoles, the Mayer bond orders and the Hirshfeld charges, whose free atoms are spherical, spin-restricted Hartree–Fock ones.", "energies": "Single points on those structures in def2-TZVPD, with no counterpoise correction. ωB97M-V is the main method, and each molecule has the spin that is lowest in it. Open shells are unrestricted, and so is a singlet saddle, pair's complex or molecule with a partly filled d shell, where ωB97X-D3(BJ) finds that lower. Those states were tested for stability only in that functional, from which the others start. The d⁰ molecules of Cr, Ru and Os were tested too, unless a doubt says otherwise, but are taken as open shells only where all four functionals prefer that by 8 kJ/mol or more, since exact exchange favours it. Other singlet molecules are restricted and untested. r²SCAN has no exact exchange, and usually puts barriers too low. Spin–orbit coupling is left out, but for the levels of free O, OH and halogen atoms, which are from separate first-order PBE0 runs in our DFT code.", "CCSD(T)": "On restricted Hartree–Fock orbitals with a frozen core, in def2-TZVPP, plus MP2's change on going to def2-QZVPP. It isn't extrapolated to a complete basis. Transition metals' outer s and p shells, and the d shells of Ga to Br and In to I, are correlated in these valence bases with no counterpoise correction, which overbinds their saddles and complexes (by up to 26 kJ/mol, or 39%, in a few tests in MP2).", "thermal_terms": "Ideal gases at 1 bar, of rigid rotors with unscaled harmonic vibrations, each in one conformer. The entropy of modes under about 100 cm⁻¹ is damped by Grimme's formula. All the methods share these terms.", "rates": "Transition-state theory from the free reactants over each saddle, with Eckart's tunnelling. That is in series with their meeting, as hard spheres 5 Å across, and with the products' parting, by detailed balance with such a meeting (or for a single product, with its falling apart at kT/h). They're forward rates, in the limit of high pressure, with any complex in a steady state. An error of 10 kJ/mol changes one eightfold at 300 °C. The shared entropies' error can be tenfold too, and isn't in the spread."}, "known_errors": ["Against measurements on small molecules, ωB97M-V missed three of our five marks. Its reaction enthalpies are off by 7 kJ/mol on average (8%) in 27 cases with no transition metal, which passed, and by 20 (24%) in 14 with one, which missed. Its 16 rates of abstraction are off threefold on average, which passed. Its 12 other rates are off twentyfold, and their changes between like cases by 106%, which missed. The worst are its only two of transition metals: Ti(NMe2)4 with NH3 is ten million times too slow, for no known reason, and Fe(CO)4 with H2, which changes spin, 20,000 times too fast. Its 20 activation energies are off by 7 kJ/mol (42%), which missed. In that order CCSD(T), which lacks that Ti case, is off by 6%, 16%, elevenfold, eightfold and 21%. Four more cases have no calculated rate. Nearly all the rates are of silanes and germanes, and none is of Mo, W, Ru, Rh or Ir, nor of an exchange between centres, a silylation, an addition to an oxo or a transfer of O.", "In 47 random cases with a rate, most of them small, a separate search from other random starts gave one over ten times higher in 1 (2%), by 300,000 times, and over ten times lower in 2.", "DFT refines only the potential's lowest saddle for a stage, unless that fails. "], "molecules": {"RhCl(CO)2": {"spin": "singlet", "charges_e": ["Rh +0.27"], "dipole_D": 3.4, "symmetry_number": 1}, "GeH4": {"spin": "singlet", "reacting_bonds": ["Ge–H 1.53 Å, order 0.96"], "charges_e": ["Ge +0.24"], "dipole_D": 0.0, "symmetry_number": 12}, "RhH(GeH3)Cl(CO)2": {"spin": "singlet", "reacting_bonds": ["Rh–Ge 2.40 Å, order 0.86", "Rh–H 1.56 Å, order 0.78"], "charges_e": ["Rh +0.18"], "dipole_D": 4.01, "symmetry_number": 1}}, "the_parted_bond_in_the_product": "Ge–H 2.12 Å, order 0.16", "reaction_enthalpy_at_298_K_kJ_mol": {"ωB97M-V": -79.9, "PW6B95-D3(BJ)": -69.2, "PBE0-D3(BJ)": -74.4, "r²SCAN-D4": -75.2, "CCSD(T)": -84.8, "range": "15.6 kJ/mol, 20% of their mean size", "signs": "agree"}, "of_which_zero_point_kJ_mol": 5.9, "reaction_entropy_at_298_K_J_mol_K": -141.8, "ωB97M-V_reaction_free_energy_at_1_bar_kJ_mol": {"100 °C": -26.2, "200 °C": -11.2, "300 °C": 3.7, "400 °C": 18.5}, "paths": [{"whole_spin": "singlet", "tries": 64, "path": "The lowest found. A lower one may exist.", "stages": [{"no_barrier": "On the potential the free reactants can fall together into an intermediate with both the old and the new bonds with no barrier. ωB97X-D3(BJ) single points at 22 places on that approach, from +1 to -102 kJ/mol over those molecules in their lowest spins, show none over 4 kJ/mol, though one between two of them wouldn't show, and that functional and basis tend to bind more than ωB97M-V does."}, {"saddle_between": "an intermediate with both the old and the new bonds and the product, by descents in DFT", "imaginary_mode_cm-1": "32i", "enthalpy_over_the_free_reactants_at_298_K_kJ_mol": {"ωB97M-V": -74.4, "PW6B95-D3(BJ)": -68.4, "PBE0-D3(BJ)": -72.1, "r²SCAN-D4": -73.7, "CCSD(T)": -78.0, "range": "9.6 kJ/mol, 13% of their mean size", "signs": "agree"}, "of_which_zero_point_kJ_mol": 6.3, "entropy_at_298_K_J_mol_K": -154.1, "parting": ["Ge–H 1.99 Å, order 0.24"], "forming": ["Rh–Ge 2.42 Å, order 0.71", "Rh–H 1.60 Å, order 0.69"], "charge_on_the_first_reactants_atoms_e": -0.02, "structure_Å": "Rh 0.00 0.00 0.00; C -0.76 1.71 -0.04; O -1.20 2.76 -0.03; C -1.49 -0.95 -0.97; O -2.33 -1.55 -1.43; Cl 1.05 -2.04 0.21; Ge 0.14 -0.01 2.42; H -1.00 -0.99 2.72; H 1.45 -0.49 3.02; H 1.19 0.62 0.86; H -0.22 1.38 2.96"}], "lowest_complexes_found": [{"what": "an intermediate with both the old and the new bonds", "enthalpy_over_the_free_reactants_at_298_K_kJ_mol": {"ωB97M-V": -75.0, "PW6B95-D3(BJ)": -70.0, "PBE0-D3(BJ)": -73.1, "r²SCAN-D4": -70.1, "range": "5.0 kJ/mol, 7% of their mean size", "signs": "agree"}, "entropy_at_298_K_J_mol_K": -135.2, "parting": ["Ge–H 1.67 Å, order 0.52"], "forming": ["Rh–Ge 2.61 Å, order 0.43", "Rh–H 1.70 Å, order 0.43"], "charge_on_the_first_reactants_atoms_e": -0.1}]}], "rates": {"°C": [100, 200, 300, 400], "log10_rate_constant_cm3_per_molecule_and_s": {"ωB97M-V": [-9.5, -9.5, -9.4, -9.4], "PW6B95-D3(BJ)": [-9.5, -9.5, -9.4, -9.5], "PBE0-D3(BJ)": [-9.5, -9.5, -9.4, -9.5], "r²SCAN-D4": [-9.5, -9.5, -9.4, -9.4], "CCSD(T)": [-9.5, -9.5, -9.4, -9.4], "range": [0.0, 0.0, 0.0, 0.1]}, "ωB97M-V_log10_chance_per_collision": [0.0, 0.0, 0.0, 0.0], "ωB97M-V_limited_at_300_°C_by": "the reactants' meeting, so this is only a ceiling, and the need to line up can make the real rate far lower", "ωB97M-V_tunnelling_factor_at_the_highest_saddle": [1.0, 1.0, 1.0, 1.0]}, "doubts": ["A single product has to lose its energy in collisions, so at a reactor's low pressure the rate can be far lower, or the product may fall apart in another way.", "Some of these results are doubtful; see the notes after them."], "notes_on_the_results": {"doubts": ["Its highest saddle lies below the free reactants in electronic energy, where transition-state theory overstates the rate."]}, "run_times": ["search over shapes, conformers and spins, with the learned potential OrbMol-v2, 3 runs (5 to 11 atoms): 10 to 42 s each on 4 vCPUs (AMD EPYC, Intel Xeon).", "ωB97X-D3(BJ) relaxations and vibrations, and single points in four functionals, in PySCF (6 atoms): 1,873 s on 16 vCPUs (AMD EPYC).", "ωB97X-D3(BJ) relaxations and vibrations, and single points in four functionals, in PySCF (5 atoms): 24 s on 4 vCPUs (AMD EPYC).", "ωB97X-D3(BJ) relaxations and vibrations, and single points in four functionals, in PySCF (11 atoms): 1,071 s on 8 vCPUs (Intel Xeon).", "search for a reaction's path, with the learned potential OrbMol-v2 (11 atoms): 176 s on 16 vCPUs (AMD EPYC).", "ωB97X-D3(BJ) single points along a path, in PySCF (11 atoms): 533 s on 8 vCPUs (Intel Xeon).", "ωB97X-D3(BJ) saddle search and vibrations, and single points in four functionals, in PySCF (11 atoms): 2,936 s on 8 vCPUs (AMD EPYC).", "ωB97X-D3(BJ) relaxation of a complex, its vibrations, and single points in four functionals, in PySCF (11 atoms): 1,726 s on 8 vCPUs (AMD EPYC).", "CCSD(T) in a triple-zeta basis, and MP2 in that and a quadruple-zeta one, in PySCF, 2 runs (11 atoms): 2,021 to 2,512 s each on 16 vCPUs (AMD EPYC).", "CCSD(T) in a triple-zeta basis, and MP2 in that and a quadruple-zeta one, in PySCF (6 atoms): 564 s on 8 vCPUs (AMD EPYC).", "CCSD(T) in a triple-zeta basis, and MP2 in that and a quadruple-zeta one, in PySCF (5 atoms): 44 s on 4 vCPUs (AMD EPYC)."]}